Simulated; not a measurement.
{"material": "P6₃/mmc Ti₂AlN(0001) on R3m InSe(0001)", "family": "metals on semiconductors and insulators", "design": {"substrate": "InSe R3m", "film": "Ti2AlN", "fit": 1}, "method": "One abrupt interface between two stoichiometric slabs in vacuum, at 0 K, with the film strained to the substrate. Indices are on the axes of each space group's standard setting. Each crystal was relaxed beforehand in r²SCAN+rVV10 in VASP. The learned potential PET-MAD ranked its faces and endings, and with D3 chose the arrangement, and but for magnetic metals and some other magnets set the film's thinning and inner displacements and each slab's far face, which DFT holds as they are. r²SCAN+rVV10 in our DFT code (PAW, 480 eV, dipole correction) relaxed up to 6 Å on each side of the interface, and the same atoms of each slab alone, for up to three pairs of endings. The values are those of the pair with the highest work of separation less the cost of its two cuts, which is the potential's less what the bare slabs gain in DFT. Band edges are those of the unstrained bulk crystals in HSE06, plus any spin–orbit shift from r²SCAN in VASP, lined up by the atoms' potentials in each slab's middle, and followed to the interface along any field there.", "check_against_measurements": {"summary": "The barriers were compared with published measurements on 249 pairs, whatever face was measured and with a pair's two barriers related by its measured gap, and were 0.45 eV off for electrons and 0.53 for holes (root mean square), with the largest misses on wide gaps. Their differences between two substrates under one metal beat predicting none, though for electrons only narrowly without the gaps of over 5 eV, but those between two metals on one substrate didn't: they were 0.44 eV off against 0.38, though 70% of those measured at 0.2 eV or more had the right sign. The works were compared with those of 62 pairs, mostly from liquid drops on ceramics or glass and then raised by 28% (the median by which the solid metals' calculated surface energies exceed their liquids' measured surface tensions), and were 0.76 J/m² too high on average, most of all on nitrides, SiC and diamond, and their differences were worse than predicting none (1.04 against 0.54 J/m²). The dipole is unchecked. Where two metals' barriers were calculated to differ by 0.65 eV or more, the measured difference was typically a third of that, so a ranking of metals is the calculation's, and may not hold in real contacts. The 25 electron barriers that were calculated at 0.6 eV or less, with 1.5 eV or more for holes, were 0.5 eV too low on average. About a fifth of the library was added after this comparison: most of its magnets, ordered alloys and semimetals, every crystal of over 24 atoms, and those with Pr, Nd or a noble gas. Eleven electron barriers with those metals, seven of them Cr's, were then 0.77 eV off, or 0.43 without Cr on BN, which was 2.2 eV too low. Three more were stopped unfinished.", "properties": {"electron barrier": {"bar": "missed, with an error in a change of substrate of 0.63 eV, against a bar of 0.40 and 1.31 for predicting no change", "least_change_taken_as_resolved": "0.65 eV"}, "hole barrier": {"bar": "missed, with an error in a change of substrate of 0.80 eV, against a bar of 0.40 and 1.71 for predicting no change", "least_change_taken_as_resolved": "0.8 eV"}}, "failed": {"a barrier's change between two metals on one substrate": "an error of 0.44 eV, against a bar of 0.40 and 0.38 for predicting no change", "work of separation": "an error in a change of 1.04 J/m², against a bar of 0.45 and 0.54 for predicting no change"}}, "known_limit": "Against measurements of liquid metals on crystals with a gap, this method's works of separation did worse than predicting no change. They are those of ideal, clean faces, and can be many times the measured ones, above all on diamond, SiC and nitrides. Our DFT code often warns that a k-mesh, which is shifted off Γ, lacks the crystal's symmetry. For 107 bulk crystals with that warning, the HSE06 gaps were within 0.1 eV of VASP's. Its effect on the slabs is untested.", "warnings": ["Nothing tests how far the two crystals would react in time, or whether this interface could be grown. Other faces, endings or oxygen contents can give very different values."], "caution": "Some of these results are doubtful; see the notes after them.", "substrate": {"formula": "InSe", "space_group": "R3m", "lattice_lengths_A": [4.022, 4.022, 25.297], "face": "(0001)", "cells_in_the_ending": 1, "outer_planes_before_relaxing": "Se, In at 1.3 Å", "on_the_relaxed_bare_face": "each element's outermost atom lies at a depth of 0.0 Å for Se and 1.3 Å for In", "hse06_gap_eV": 1.12, "r2scan_rvv10_gap_without_spin_orbit_coupling_eV": 0.8, "spin_orbit_coupling_included": true, "bare_ionisation_energy_eV": 5.68, "bare_electron_affinity_eV": 4.55}, "film": {"formula": "Ti2AlN", "space_group": "P6_3/mmc", "lattice_lengths_A": [2.975, 2.975, 13.605], "face": "(0001)", "cells_in_the_ending": 1, "outer_planes_before_relaxing": "Ti, N at 1.2 Å, Ti at 2.3 Å", "on_the_relaxed_bare_face": "each element's outermost atom lies at a depth of 0.0 Å for Ti, 1.1 Å for N and 4.5 Å for Al", "note": "The lattice lengths are the unstrained crystal's, and the bare levels the strained film's.", "bare_work_function_eV": 4.91}, "fit": "7 cells of Ti₂AlN(0001) on 4 of InSe(0001), with [1-540] along [1-210], in 56.0 Å² and 104 atoms; the film is strained by +2.2% and +2.2% in the plane and −1.1% along its normal", "values": {"electron_barrier_eV": 0.54, "hole_barrier_eV": 0.58, "work_of_separation_J_per_m2": 2.4, "shortest_distance_across_A": 2.45, "interface_dipole_eV": -0.19}, "standard_errors": {}, "definitions": {"electron_barrier_eV": "The substrate's conduction edge less the Fermi level.", "hole_barrier_eV": "The Fermi level less the substrate's valence edge.", "work_of_separation_J_per_m2": "The energy to part the interface into two relaxed slabs, with the film still strained.", "shortest_distance_across_A": "The shortest distance between an atom of the substrate and one of the film.", "interface_dipole_eV": "How far joining raises the film's levels against the substrate's, from where a common vacuum level puts them."}, "search": ["the learned potential PET-MAD, with D3's dispersion, relaxed 32 placings of 2 pairs of endings, and has a work of separation of 2.70 J/m² for this one", "InSe ends, before relaxing and in one cell of its face, in Se, In at 1.3 Å", "Ti₂AlN ends, before relaxing and in one cell of its face, in Ti, N at 1.2 Å, Ti at 2.3 Å"], "other_endings": [], "bonding": "shortest distance across 2.45 Å (Ti–Se, the film's atom first); contacts within 1.17 times their covalent radii and 0.7 Å of both atoms' shortest: Ti–Se 21.4 per nm² at 2.45–2.81 Å", "structure": {"cell_A": [[8.044, 0.0, 0.0], [-4.022, 6.966, 0.0], [0.0, 0.0, 50.4]], "symbols": "Se In In Se Se In In Se Se In In Se Se In In Se Se In In Se Se In In Se Se In In Se Se In In Se Se In In Se Se In In Se Se In In Se Se In In Se Al Ti N Ti Al Ti N Ti Al Ti N Ti Al Ti N Ti Al Ti N Ti Al Ti N Ti Al Ti N Ti Al Ti N Ti Al Ti N Ti Al Ti N Ti Al Ti N Ti Al Ti N Ti Al Ti N Ti Al Ti N Ti", "substrate_atoms": 48, "positions_from_the_learned_potential_A": [[2.02, 3.49, 7.28], [0.0, 2.33, 8.56], [-0.0, 2.32, 11.35], [4.02, 0.0, 12.62], [-0.0, 2.32, 15.73], [2.01, 1.16, 17.0], [2.01, 1.16, 19.78], [0.0, 2.32, 21.05], [2.01, 1.16, 24.16], [-0.0, 0.01, 25.48], [6.05, 1.17, 27.74], [-1.45, 6.09, 30.09], [4.03, 0.01, 7.28], [-2.01, 5.81, 8.56], [-2.01, 5.81, 11.35], [2.01, 3.48, 12.62], [-2.01, 5.81, 15.73], [0.0, 4.64, 17.0], [0.0, 4.64, 19.78], [-2.01, 5.81, 21.05], [-0.0, 4.64, 24.16], [6.03, 3.48, 25.49], [4.04, 4.67, 27.72], [0.04, 1.75, 30.08], [-2.01, 3.49, 7.28], [4.03, 2.33, 8.56], [4.02, 2.32, 11.35], [8.04, 0.0, 12.62], [4.02, 2.32, 15.73], [6.03, 1.16, 17.0], [6.03, 1.16, 19.78], [4.02, 2.32, 21.05], [6.03, 1.16, 24.16], [-0.0, 6.97, 25.49], [2.03, 1.18, 27.7], [2.06, 5.81, 30.06], [0.0, 0.01, 7.28], [2.02, 5.81, 8.56], [2.01, 5.81, 11.35], [6.03, 3.48, 12.62], [2.01, 5.81, 15.73], [4.02, 4.64, 17.0], [4.02, 4.64, 19.78], [2.01, 5.81, 21.05], [4.02, 4.64, 24.16], [2.02, 3.48, 25.48], [0.03, 4.66, 27.71], [3.58, 2.64, 30.09], [-1.96, 3.49, 43.12], [-2.54, 5.15, 40.91], [-0.82, 4.82, 39.75], [-1.97, 3.49, 38.62], [-2.54, 5.16, 36.44], [-1.97, 3.49, 34.26], [-0.83, 4.85, 33.14], [-2.54, 5.12, 32.05], [3.79, 5.48, 43.12], [7.23, 0.17, 40.91], [-3.12, 6.81, 39.75], [3.78, 5.48, 38.62], [7.23, 0.18, 36.44], [3.78, 5.49, 34.24], [-3.12, 6.81, 33.06], [7.2, 0.17, 31.96], [3.21, 2.49, 43.12], [2.63, 4.16, 40.91], [4.35, 3.83, 39.75], [3.2, 2.5, 38.62], [2.63, 4.16, 36.44], [3.18, 2.48, 34.22], [4.33, 3.81, 33.14], [2.64, 4.18, 31.97], [5.51, 0.5, 43.12], [4.93, 2.16, 40.91], [6.65, 1.84, 39.75], [5.5, 0.51, 38.62], [4.93, 2.17, 36.44], [5.5, 0.51, 34.24], [6.68, 1.83, 33.14], [4.95, 2.18, 32.06], [0.91, 4.48, 43.12], [0.33, 6.15, 40.91], [2.06, 5.82, 39.75], [0.91, 4.49, 38.62], [0.33, 6.15, 36.44], [0.91, 4.49, 34.24], [2.05, 5.82, 33.16], [0.35, 6.13, 31.97], [0.34, 1.5, 43.12], [-0.24, 3.16, 40.91], [1.48, 2.83, 39.75], [0.33, 1.5, 38.62], [-0.24, 3.16, 36.44], [0.36, 1.49, 34.22], [1.48, 2.83, 33.07], [-0.27, 3.17, 32.05], [-1.38, 6.47, 43.12], [2.06, 1.17, 40.91], [3.78, 0.84, 39.75], [-1.39, 6.48, 38.62], [2.06, 1.17, 36.44], [-1.39, 6.51, 34.22], [3.78, 0.84, 33.07], [2.05, 1.17, 31.86]], "relaxed_positions_A": [[2.02, 3.49, 7.28], [0.0, 2.33, 8.56], [0.0, 2.32, 11.35], [4.02, 0.0, 12.62], [0.0, 2.32, 15.73], [2.01, 1.16, 17.0], [2.01, 1.16, 19.78], [0.0, 2.32, 21.05], [2.01, 1.16, 24.16], [0.0, 0.02, 25.51], [6.1, 1.09, 27.73], [-1.46, 6.1, 30.02], [4.03, 0.01, 7.28], [-2.01, 5.81, 8.56], [-2.01, 5.81, 11.35], [2.01, 3.48, 12.62], [-2.01, 5.81, 15.73], [0.0, 4.64, 17.0], [0.0, 4.64, 19.78], [-2.01, 5.81, 21.05], [0.0, 4.64, 24.16], [6.03, 3.48, 25.51], [4.06, 4.65, 27.7], [0.03, 1.74, 30.02], [-2.01, 3.49, 7.28], [4.03, 2.33, 8.56], [4.02, 2.32, 11.35], [8.04, 0.0, 12.62], [4.02, 2.32, 15.73], [6.03, 1.16, 17.0], [6.03, 1.16, 19.78], [4.02, 2.32, 21.05], [6.03, 1.16, 24.16], [-0.01, 6.96, 25.51], [2.08, 1.15, 27.76], [2.02, 5.83, 30.01], [0.0, 0.01, 7.28], [2.02, 5.81, 8.56], [2.01, 5.81, 11.35], [6.03, 3.48, 12.62], [2.01, 5.81, 15.73], [4.02, 4.64, 17.0], [4.02, 4.64, 19.78], [2.01, 5.81, 21.05], [4.02, 4.64, 24.16], [2.02, 3.48, 25.5], [0.09, 4.62, 27.74], [3.59, 2.67, 30.01], [-1.97, 3.47, 43.09], [-2.55, 5.13, 40.88], [-0.83, 4.8, 39.73], [-1.98, 3.47, 38.6], [-2.55, 5.13, 36.41], [-1.98, 3.48, 34.23], [-0.85, 4.84, 33.08], [-2.56, 5.1, 31.98], [3.78, 5.46, 43.09], [7.22, 0.15, 40.88], [-3.13, 6.79, 39.73], [3.77, 5.46, 38.6], [7.22, 0.16, 36.41], [3.77, 5.47, 34.2], [-3.12, 6.79, 33.02], [7.21, 0.15, 31.91], [3.2, 2.47, 43.09], [2.62, 4.13, 40.88], [4.34, 3.8, 39.73], [3.19, 2.48, 38.6], [2.62, 4.14, 36.41], [3.17, 2.48, 34.17], [4.32, 3.79, 33.08], [2.61, 4.17, 31.9], [5.5, 0.48, 43.09], [4.92, 2.14, 40.88], [6.64, 1.81, 39.73], [5.49, 0.49, 38.6], [4.92, 2.15, 36.41], [5.49, 0.49, 34.2], [6.67, 1.82, 33.07], [4.95, 2.18, 31.99], [0.9, 4.46, 43.09], [0.32, 6.12, 40.88], [2.04, 5.8, 39.73], [0.9, 4.47, 38.6], [0.32, 6.13, 36.41], [0.89, 4.48, 34.21], [2.04, 5.8, 33.1], [0.32, 6.13, 31.9], [0.33, 1.48, 43.09], [-0.25, 3.14, 40.88], [1.47, 2.81, 39.73], [0.32, 1.48, 38.6], [-0.25, 3.14, 36.41], [0.34, 1.48, 34.17], [1.46, 2.83, 33.01], [-0.29, 3.18, 31.98], [-1.4, 6.45, 43.09], [2.05, 1.15, 40.88], [3.77, 0.82, 39.73], [-1.4, 6.46, 38.6], [2.05, 1.15, 36.41], [-1.4, 6.5, 34.17], [3.77, 0.84, 33.01], [2.05, 1.16, 31.81]], "largest_force_eV_per_A": 0.03}, "notes_on_the_results": {"warnings": ["The joined cell has rearranged, moving an atom of Se in InSe by 2.9 Å, and another search could end elsewhere."]}, "run_times": ["structure search with the learned potential PET-MAD and D3 (104 atoms): 176 s on 16 vCPUs (AMD EPYC).", "r²SCAN+rVV10 potentials and edges of a bulk crystal in our DFT code (4 atoms): 8 s on 16 vCPUs (Intel Xeon).", "HSE06 band edges of a bulk crystal in our DFT code (4 atoms): 13 s on 16 vCPUs (AMD EPYC).", "r²SCAN+rVV10 relaxation of a slab in our DFT code, 3 runs (48 to 104 atoms): 42 to 193 s each on 16 vCPUs (AMD EPYC, Intel Xeon).", "r²SCAN+rVV10 single point of a slab in our DFT code (104 atoms): 299 s on 60 vCPUs (Intel Xeon).", "r²SCAN+rVV10 single point of a slab in our DFT code, 2 runs (48 to 56 atoms): 59 to 105 s each on 16 vCPUs (AMD EPYC)."]}